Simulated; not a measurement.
{"material": "P4₂/mnm GeO₂(100) on P2₁2₁2₁ BaGeO₃(001)", "family": "junctions of semiconductors and insulators", "design": {"substrate": "BaGeO3", "film": "GeO2", "fit": 1}, "method": "One abrupt interface between two stoichiometric slabs in vacuum, at 0 K, with the film strained to the substrate. Indices are on the axes of each space group's standard setting. Each crystal was relaxed beforehand in r²SCAN+rVV10 in VASP. The learned potential PET-MAD ranked its faces and endings, and with D3 chose the arrangement, and but for magnetic metals and some other magnets set the film's thinning and inner displacements and each slab's far face, which DFT holds as they are. r²SCAN+rVV10 in our DFT code (PAW, 480 eV, dipole correction) relaxed up to 6 Å on each side of the interface, and the same atoms of each slab alone, for up to three pairs of endings. The values are those of the pair with the highest work of separation less the cost of its two cuts, which is the potential's less what the bare slabs gain in DFT. Band edges are those of the unstrained bulk crystals in HSE06, plus any spin–orbit shift from r²SCAN in VASP, lined up by the atoms' potentials in each slab's middle, and followed to the interface along any field there.", "check_against_measurements": {"summary": "The valence offsets were compared with published measurements on 103 pairs, whatever face was measured, and the conduction offsets on 40, many of them derived from measured gaps. They were 0.91 and 0.93 eV off (root mean square). Half of the valence offsets were within 0.38 eV, but 19 missed by over 1 eV, and the worst by 3.9 eV. Sorted afterwards, those with a face that is said to be made neutral by a partly filled plane, or with a warning of a field, did no better than predicting no change, and those with a gap of over 6 eV were about 1.2 eV off. The work and the dipole are unchecked. About a fifth of the library was added after this comparison: most of its magnets, ordered alloys and semimetals, every crystal of over 24 atoms, and those with Pr, Nd or a noble gas.", "properties": {"valence offset": {"bar": "missed, with a mean error in a change of 0.92 eV, against a bar of 0.35 and 1.76 for predicting no change", "least_change_taken_as_resolved": "0.95 eV"}, "conduction offset": {"bar": "missed, with a mean error in a change of 0.70 eV, against a bar of 0.35 and 1.42 for predicting no change", "least_change_taken_as_resolved": "0.95 eV"}}}, "warnings": ["Nothing tests how far the two crystals would react in time, or whether this interface could be grown. Other faces, endings or oxygen contents can give very different values."], "substrate": {"formula": "BaGeO3", "space_group": "P2_12_12_1", "lattice_lengths_A": [4.594, 5.7, 12.793], "face": "(001)", "cells_in_the_ending": 1, "outer_planes_before_relaxing": "O, Ba at 0.5 Å, GeO at 1.2 Å, O at 1.6 Å", "on_the_relaxed_bare_face": "each element's outermost atom lies at a depth of 0.0 Å for O, 0.4 Å for Ba and 1.1 Å for Ge", "hse06_gap_eV": 5.51, "r2scan_rvv10_gap_without_spin_orbit_coupling_eV": 4.32, "spin_orbit_coupling_included": true, "bare_ionisation_energy_eV": 6.62, "bare_electron_affinity_eV": 1.11}, "film": {"formula": "GeO2", "space_group": "P4_2/mnm", "lattice_lengths_A": [4.4, 4.4, 2.875], "face": "(100)", "cells_in_the_ending": 1, "outer_planes_before_relaxing": "O, Ge at 0.9 Å, O at 1.7 Å, O at 2.2 Å", "on_the_relaxed_bare_face": "each element's outermost atom lies at a depth of 0.0 Å for O and 1.0 Å for Ge", "note": "The lattice lengths are the unstrained crystal's, and the bare levels the strained film's.", "hse06_gap_eV": 3.75, "r2scan_rvv10_gap_without_spin_orbit_coupling_eV": 2.51, "spin_orbit_coupling_included": true, "bare_ionisation_energy_eV": 9.68, "bare_electron_affinity_eV": 5.93}, "fit": "2 cells of GeO₂(100) on 1 of BaGeO₃(001), with [010] along [100], in 26.2 Å² and 78 atoms; the film is strained by +4.4% and −0.9% in the plane and −1.7% along its normal", "values": {"valence_offset_eV": 0.7, "conduction_offset_eV": -1.05, "work_of_separation_J_per_m2": 1.03, "shortest_distance_across_A": 1.92, "interface_dipole_eV": 3.76, "alignment": "straddling (type I), with the lower conduction edge in GeO₂ and the higher valence edge in GeO₂"}, "standard_errors": {}, "definitions": {"valence_offset_eV": "The film's valence edge less the substrate's.", "conduction_offset_eV": "The film's conduction edge less the substrate's.", "work_of_separation_J_per_m2": "The energy to part the interface into two relaxed slabs, with the film still strained.", "shortest_distance_across_A": "The shortest distance between an atom of the substrate and one of the film.", "interface_dipole_eV": "How far joining raises the film's levels against the substrate's, from where a common vacuum level puts them."}, "search": ["the learned potential PET-MAD, with D3's dispersion, relaxed 32 placings, and has a work of separation of 0.98 J/m² for this one", "BaGeO₃ ends, before relaxing and in one cell of its face, in O, Ba at 0.5 Å, GeO at 1.2 Å, O at 1.6 Å", "GeO₂ ends, before relaxing and in one cell of its face, in O, Ge at 0.9 Å, O at 1.7 Å, O at 2.2 Å"], "other_endings": [], "bonding": "shortest distance across 1.92 Å (Ge–O, the film's atom first); contacts within 1.17 times their covalent radii and 0.7 Å of both atoms' shortest: Ge–O 3.8 per nm² at 1.92 Å, O–Ba 7.6 per nm² at 2.47–2.76 Å", "structure": {"cell_A": [[4.594, 0.0, 0.0], [0.0, 5.7, 0.0], [0.0, 0.0, 50.4]], "symbols": "O Ba O Ge O O Ge O Ba O O Ba O Ge O O Ge O Ba O O Ba O Ge O O Ge O Ba O O Ge O O Ge O O Ge O O Ge O O Ge O O Ge O O Ge O O Ge O O Ge O O Ge O O Ge O O Ge O O Ge O O Ge O O Ge O O Ge O", "substrate_atoms": 30, "positions_from_the_learned_potential_A": [[1.08, 5.24, 7.49], [3.3, 1.01, 7.89], [1.07, 2.3, 8.42], [0.78, 3.98, 8.6], [3.58, 4.01, 8.94], [1.28, 4.43, 10.3], [3.06, 4.56, 10.57], [3.35, 0.57, 10.65], [1.0, 1.8, 11.37], [3.4, 3.5, 11.87], [1.17, 0.64, 13.75], [3.55, 4.67, 14.22], [1.2, 3.45, 14.88], [1.49, 1.75, 15.03], [3.27, 1.65, 15.34], [0.98, 1.2, 16.67], [3.78, 1.1, 16.99], [3.49, 5.1, 17.13], [1.26, 3.88, 17.79], [3.47, 2.21, 18.27], [1.09, 4.94, 20.25], [3.34, 0.9, 20.55], [1.12, 2.13, 21.16], [0.83, 3.79, 21.5], [3.68, 3.77, 21.99], [1.38, 4.23, 23.17], [3.11, 4.56, 23.51], [3.28, 0.55, 23.22], [0.89, 1.53, 23.94], [3.73, 3.84, 24.97], [4.33, 3.96, 42.91], [0.23, 5.39, 41.92], [1.3, 3.97, 41.13], [3.5, 5.39, 40.63], [2.6, 3.96, 39.78], [1.77, 5.39, 38.89], [4.07, 3.97, 38.5], [0.31, 5.39, 37.61], [1.14, 3.97, 36.73], [3.44, 5.39, 36.34], [2.6, 3.96, 35.45], [1.77, 5.39, 34.57], [4.06, 3.96, 34.18], [0.31, 5.39, 33.29], [1.14, 3.97, 32.4], [3.44, 5.39, 32.01], [2.6, 3.96, 31.13], [1.75, 5.39, 30.27], [4.03, 3.96, 29.82], [0.32, 5.36, 28.97], [1.23, 3.99, 28.1], [3.61, 5.39, 27.54], [2.69, 3.99, 26.57], [1.89, 5.52, 25.86], [4.33, 1.11, 42.91], [0.23, 2.54, 41.92], [1.3, 1.12, 41.13], [3.5, 2.54, 40.63], [2.6, 1.11, 39.78], [1.77, 2.54, 38.89], [4.07, 1.12, 38.5], [0.31, 2.54, 37.61], [1.14, 1.12, 36.73], [3.44, 2.54, 36.34], [2.6, 1.11, 35.45], [1.77, 2.54, 34.57], [4.06, 1.11, 34.18], [0.31, 2.54, 33.29], [1.14, 1.12, 32.4], [3.44, 2.54, 32.01], [2.6, 1.11, 31.13], [1.76, 2.55, 30.26], [4.03, 1.12, 29.8], [0.33, 2.57, 28.94], [1.21, 1.1, 28.2], [3.64, 2.53, 27.52], [2.52, 1.12, 26.98], [1.79, 2.49, 26.03]], "relaxed_positions_A": [[1.08, 5.24, 7.49], [3.3, 1.01, 7.89], [1.07, 2.3, 8.42], [0.78, 3.98, 8.6], [3.58, 4.01, 8.94], [1.28, 4.43, 10.3], [3.06, 4.56, 10.57], [3.35, 0.57, 10.65], [1.0, 1.8, 11.37], [3.4, 3.5, 11.87], [1.17, 0.64, 13.75], [3.55, 4.67, 14.22], [1.2, 3.45, 14.88], [1.49, 1.75, 15.03], [3.27, 1.65, 15.34], [0.98, 1.2, 16.67], [3.78, 1.1, 16.99], [3.49, 5.1, 17.13], [1.26, 3.88, 17.79], [3.47, 2.21, 18.27], [1.08, 4.93, 20.25], [3.33, 0.88, 20.55], [1.1, 2.12, 21.15], [0.82, 3.78, 21.5], [3.67, 3.76, 21.99], [1.37, 4.21, 23.17], [3.09, 4.56, 23.51], [3.24, 0.55, 23.21], [0.85, 1.52, 23.95], [3.74, 3.85, 24.96], [4.35, 3.97, 42.9], [0.24, 5.39, 41.91], [1.31, 3.97, 41.11], [3.51, 5.39, 40.62], [2.62, 3.97, 39.76], [1.79, 5.39, 38.88], [4.09, 3.97, 38.49], [0.32, 5.39, 37.6], [1.16, 3.97, 36.72], [3.46, 5.4, 36.32], [2.62, 3.97, 35.44], [1.78, 5.39, 34.55], [4.08, 3.97, 34.16], [0.32, 5.39, 33.28], [1.16, 3.97, 32.39], [3.46, 5.4, 32.0], [2.62, 3.97, 31.11], [1.77, 5.39, 30.26], [4.05, 3.97, 29.81], [0.33, 5.37, 28.96], [1.24, 3.99, 28.09], [3.63, 5.4, 27.53], [2.69, 3.99, 26.56], [1.9, 5.53, 25.86], [4.35, 1.12, 42.9], [0.24, 2.54, 41.91], [1.31, 1.12, 41.11], [3.51, 2.54, 40.62], [2.62, 1.12, 39.76], [1.79, 2.54, 38.88], [4.09, 1.12, 38.49], [0.32, 2.54, 37.6], [1.16, 1.12, 36.72], [3.46, 2.55, 36.32], [2.62, 1.12, 35.44], [1.78, 2.54, 34.55], [4.08, 1.12, 34.16], [0.32, 2.54, 33.28], [1.16, 1.12, 32.39], [3.46, 2.55, 32.0], [2.62, 1.12, 31.11], [1.77, 2.55, 30.24], [4.04, 1.12, 29.78], [0.34, 2.58, 28.93], [1.23, 1.11, 28.19], [3.65, 2.54, 27.51], [2.53, 1.13, 26.97], [1.81, 2.5, 26.01]], "largest_force_eV_per_A": 0.068}, "run_times": ["structure search with the learned potential PET-MAD and D3 (78 atoms): 160 s on 16 vCPUs (Intel Xeon).", "r²SCAN+rVV10 potentials and edges of a bulk crystal in our DFT code, 2 runs (6 to 20 atoms): 4 to 19 s each on 16 vCPUs (AMD EPYC).", "HSE06 band edges of a bulk crystal in our DFT code (20 atoms): 12 s on 60 vCPUs (AMD EPYC).", "HSE06 band edges of a bulk crystal in our DFT code (6 atoms): 5 s on 16 vCPUs (AMD EPYC).", "r²SCAN+rVV10 relaxation of a slab in our DFT code, 3 runs (30 to 78 atoms): 22 to 77 s each on 16 vCPUs (AMD EPYC).", "r²SCAN+rVV10 single point of a slab in our DFT code, 3 runs (30 to 78 atoms): 22 to 95 s each on 16 vCPUs (Intel Xeon)."]}